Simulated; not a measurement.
{"property": "how strain changes a point defect's energies", "host": "4H-SiC", "formula": "SiC", "defect": "Sc on a site of Si paired with an interstitial C", "symbol": "Sc_Si–C_i", "method": "Plane-wave PAW DFT, in a supercell of 400 sites with one k-point at Γ, Gaussian smearing of 0.01 eV and no symmetry, at 0 K and without vibrations, dispersion or spin–orbit coupling. Each charge starts from its own lowest site, structure and spin, which a search of many sites, rebonded shapes and random moves had found in r²SCAN and HSE06, without strain and with an older build. HSE06 relaxed the atoms to 0.005 eV/Å without strain, and to 0.01 at each strain of the series. DD-r²SCAN and r²SCAN each moved the atoms again, without strain. Each method has its own lattice and elastic constants, and its cutoff's middle is 390 eV in HSE06, 450 eV in DD-r²SCAN and 450 eV in r²SCAN. DD-r²SCAN is a dielectric-dependent global hybrid on r²SCAN, whose 15.1% of exact exchange is the inverse of r²SCAN's optical permittivity. G₀W₀ gives only the slope of the host's gap, on r²SCAN's orbitals and lattice and among 6×6×2 k-points. Each relaxed cell was searched for lower electronic states, with an open shell's net spin held. A strained one starts from the unstrained structure and magnetic order, so another form may come lower under strain. Dipoles come from the stress less the perfect supercell's, averaged over the defect's own symmetry. Charged formation energies have Kumagai and Oba's correction, with r²SCAN's static permittivity and its slope in the strain. Their dipoles take the band edge's own slope, in place of the program's estimated offset.", "known_error": "Against measurements, and as a share of their mean size, HSE06 missed the volumes of 12 dopants in Si, Ge, GaAs and diamond by 20% on average, the pressure shifts of 16 levels in Si, Ge, GaAs and InP by 19%, and the traceless dipoles of 6 defects in Si and diamond by 26%, with every clear sign right. Most of those levels' shifts are largely the band's own. No other host was checked, and so no oxide or nitride.", "definitions": "Strain and stress are positive in tension. The conventional cell's a lies along x and its b in the plane of x and y, and tensors are listed as xx, yy, zz, yz, xz and xy. The elastic dipole is minus the formation energy's slope in the strain, with the atoms' chemical potentials fixed. The relaxation volume is that energy's slope in the pressure, where 1 Å³ is 6.24 meV/GPa. It's the crystal's change of volume at a fixed number of sites. An atom's listed neighbours are only its nearest, and may leave out bonds that are over about a tenth longer. A charged defect's values depend on where its electrons go, and have the Fermi level tied to the valence band's top unless they name the conduction band. Where a strain splits either edge, dipoles and slopes take its mean, while the series takes the highest valence state and the lowest conduction one. Under biaxial strain the crystal is a film on the named plane with a free face, and under uniaxial stress a bar along the named direction with free sides, both by linear elasticity. Slopes are for the printed orientation under each equivalent plane or direction. The series takes at each sign the one that lowers the energy most, as if the defect could turn. Each charge is oriented and turned by itself, so the difference of two charges' printed slopes needn't be a level's. The values hold only for the printed form and its copies under the host's symmetry. Any form on an unlike site or along an unlike bond (basal instead of along c, or the reverse) wasn't strained, though it can lie close in energy and have slopes of the other sign.", "notes": ["By the search it can also take the charge -2 and +3, at which it wasn't strained."], "host_crystal": {"space_group": "P6_3mc", "a_b_c_Å": {"HSE06": [3.073, 3.073, 10.056], "DD-r²SCAN": [3.069, 3.069, 10.048], "r²SCAN": [3.078, 3.078, 10.077]}, "volume_per_atom_Å3": {"HSE06": 10.28, "DD-r²SCAN": 10.25, "r²SCAN": 10.33}, "bulk_modulus_GPa": {"HSE06": 233, "DD-r²SCAN": 235, "r²SCAN": 227}, "elastic_constants_in_HSE06_GPa": {"C11": 528, "C12": 115, "C13": 58, "C33": 577, "C44": 171, "C66": 207}, "band_gap_eV": {"HSE06": 3.15, "DD-r²SCAN": 3.51, "r²SCAN": 2.61}, "gap_under_pressure_meV_per_GPa": {"HSE06": 2.4, "DD-r²SCAN": 3.0, "r²SCAN": 2.2, "G₀W₀": 4.4}, "dipole_to_add_per_unit_charge_for_the_conduction_band_in_HSE06_eV": [-2.6, -2.6, 6.7, 0.0, 0.0, 0.0]}, "states": [{"charge": 1, "net_spin_μB": 0, "structure_in_HSE06": {"point_group_within_0.1_Å": "m", "in_words": "One Sc has 3 C at 2.07 Å, 2 C at 2.24 to 2.36 Å and 3 Si at 2.68 Å, and lies 0.66 Å from a site of Si, which in the perfect crystal has 4 neighbours at a mean 1.88 Å. One C has 1 C at 1.25 Å and 1 Si at 1.82 Å, and lies 0.76 Å from a site of C, which in the perfect crystal has 4 neighbours at a mean 1.88 Å. One C has 1 C at 1.25 Å and 2 Si at 1.89 Å, and lies 0.51 Å from a site of C, which in the perfect crystal has 4 neighbours at a mean 1.88 Å. The host's other largest moves are Si by 0.37 Å, C by 0.31 Å and C by 0.31 Å.", "nearest_atoms_Å": ["Sc -0.04 -0.02 -1.60", "C 0.51 0.30 0.55", "C -0.47 -0.28 1.06", "Si 1.81 1.04 1.60", "Si -1.82 0.92 1.63", "Si -0.11 -2.04 1.63", "C -0.04 2.05 -1.63", "C 1.75 -1.06 -1.63", "C -1.83 -1.06 -1.61", "C -0.04 -0.03 -3.96", "Si -0.04 1.88 -3.49", "Si 1.60 -0.98 -3.49", "Si -1.69 -0.98 -3.48"]}, "Bader_charges_and_volumes_in_HSE06": "Sc +1.74 e and 8.6 Å³; C -0.78 e and 10.7 Å³; C -1.11 e and 11.5 Å³; the perfect host's C -2.87 e and 16.3 Å³; the perfect host's Si +2.87 e and 4.3 Å³", "elastic_dipole_eV": {"HSE06": [42.4, 36.2, 5.5, 0.1, 0.2, 5.4], "DD-r²SCAN": [43.3, 36.9, 5.6, 0.1, 0.2, 5.5], "r²SCAN": [42.3, 35.9, 5.0, 0.1, 0.1, 5.5]}, "relaxation_volume_Å3": {"HSE06": 19.2, "DD-r²SCAN": 19.4, "r²SCAN": 19.5}, "relaxation_volume_with_the_Fermi_level_at_the_conduction_band_Å3": {"HSE06": 19.6, "DD-r²SCAN": 19.9, "r²SCAN": 19.8}, "slopes_of_the_formation_energy": {"meV_per_%_of_biaxial_strain": {"(0 0 1)": {"HSE06": -774, "DD-r²SCAN": -792, "r²SCAN": -773}}, "meV_per_%_of_strain_under_uniaxial_stress": {"[1 0 0], [1 1 0]": {"HSE06": -344, "DD-r²SCAN": -354, "r²SCAN": -347}, "[0 1 0]": {"HSE06": -231, "DD-r²SCAN": -239, "r²SCAN": -233}}}}, {"charge": 0, "net_spin_μB": 1, "structure_in_HSE06": {"point_group_within_0.04_Å": "m", "in_words": "One Sc has 4 C at 2.09 to 2.17 Å, 1 C at 2.35 Å, 1 C at 2.59 Å and 3 Si at 2.80 to 2.81 Å, and lies 0.45 Å from a site of Si, which in the perfect crystal has 4 neighbours at a mean 1.88 Å. One C has 1 C at 1.29 Å and 1 Si at 1.75 Å, and lies 0.80 Å from a site of C, which in the perfect crystal has 4 neighbours at a mean 1.88 Å. One C has 1 C at 1.29 Å and 2 Si at 1.86 Å, and lies 0.52 Å from a site of C, which in the perfect crystal has 4 neighbours at a mean 1.88 Å. The host's other largest moves are Si by 0.41 Å, C by 0.35 Å, C by 0.30 Å and C by 0.30 Å. The largest moments, in μB, are 0.26 on C, 0.20 on C and 0.15 on Sc.", "nearest_atoms_Å": ["Sc -0.08 -0.05 -1.44", "C 0.59 0.34 0.59", "C -0.51 -0.29 0.85", "Si 1.83 1.06 1.60", "Si -1.78 0.87 1.54", "Si -0.14 -1.98 1.54", "C -0.06 2.03 -1.70", "C 1.73 -1.06 -1.70", "C -1.88 -1.08 -1.72", "C -0.07 -0.04 -4.03", "Si -0.06 1.83 -3.52", "Si 1.56 -0.97 -3.52", "Si -1.69 -0.98 -3.53"]}, "Bader_charges_and_volumes_in_HSE06": "Sc +1.74 e and 8.7 Å³; C -0.96 e and 10.8 Å³; C -1.37 e and 12.0 Å³", "elastic_dipole_eV": {"HSE06": [40.9, 33.0, 10.8, 1.8, 3.1, 6.8], "DD-r²SCAN": [41.9, 33.8, 11.0, 1.8, 3.2, 7.0], "r²SCAN": [40.9, 32.9, 10.1, 1.7, 3.0, 6.9]}, "relaxation_volume_Å3": {"HSE06": 19.4, "DD-r²SCAN": 19.6, "r²SCAN": 19.7}, "slopes_of_the_formation_energy": {"meV_per_%_of_biaxial_strain": {"(0 0 1)": {"HSE06": -717, "DD-r²SCAN": -737, "r²SCAN": -720}}, "meV_per_%_of_strain_under_uniaxial_stress": {"[1 0 0], [1 1 0]": {"HSE06": -331, "DD-r²SCAN": -343, "r²SCAN": -336}, "[0 1 0]": {"HSE06": -189, "DD-r²SCAN": -196, "r²SCAN": -192}}}}, {"charge": -1, "net_spin_μB": 0, "structure_in_HSE06": {"point_group_within_0.1_Å": "m", "in_words": "One Sc has 5 C at 2.10 to 2.16 Å and 3 Si at 2.87 Å, and lies 0.36 Å from a site of Si, which in the perfect crystal has 4 neighbours at a mean 1.88 Å. One C lies between the sites, with 1 C at 1.35 Å and 1 Si at 1.73 Å. One C has 1 C at 1.35 Å and 2 Si at 1.82 Å, and lies 0.52 Å from a site of C, which in the perfect crystal has 4 neighbours at a mean 1.88 Å. The host's other largest moves are Si by 0.42 Å, C by 0.39 Å, C by 0.31 Å and C by 0.31 Å.", "nearest_atoms_Å": ["Sc -0.12 -0.07 -1.34", "C 0.64 0.37 0.57", "C -0.52 -0.30 0.77", "Si 1.80 1.04 1.65", "Si -1.75 0.81 1.53", "Si -0.17 -1.92 1.53", "C 1.70 -1.09 -1.70", "C -0.10 2.02 -1.70", "C -1.93 -1.11 -1.75", "Si -0.09 1.80 -3.51", "Si 1.51 -0.98 -3.51", "Si -1.72 -0.99 -3.53"]}, "Bader_charges_and_volumes_in_HSE06": "Sc +1.72 e and 8.7 Å³; C -1.08 e and 10.8 Å³; C -1.71 e and 12.5 Å³", "elastic_dipole_eV": {"HSE06": [37.2, 29.5, 18.3, 3.0, 5.3, 6.7], "DD-r²SCAN": [38.4, 30.3, 18.5, 3.1, 5.4, 7.0], "r²SCAN": [37.3, 29.3, 17.6, 3.1, 5.3, 6.9]}, "relaxation_volume_Å3": {"HSE06": 19.5, "DD-r²SCAN": 19.8, "r²SCAN": 19.8}, "relaxation_volume_with_the_Fermi_level_at_the_conduction_band_Å3": {"HSE06": 19.1, "DD-r²SCAN": 19.3, "r²SCAN": 19.4}, "slopes_of_the_formation_energy": {"meV_per_%_of_biaxial_strain": {"(0 0 1)": {"HSE06": -630, "DD-r²SCAN": -653, "r²SCAN": -635}}, "meV_per_%_of_strain_under_uniaxial_stress": {"[1 0 0], [1 1 0]": {"HSE06": -296, "DD-r²SCAN": -309, "r²SCAN": -302}, "[0 1 0]": {"HSE06": -156, "DD-r²SCAN": -163, "r²SCAN": -158}}}}], "levels": [{"transition": "(+1/0)", "above_the_valence_band_eV": {"HSE06": 1.6, "DD-r²SCAN": 1.68, "r²SCAN": 1.22}, "growth_of_its_distance_from_the_valence_band_meV_per_GPa": {"HSE06": 1, "DD-r²SCAN": 1, "r²SCAN": 1}, "growth_of_its_distance_from_the_conduction_band_meV_per_GPa": {"HSE06": 1, "DD-r²SCAN": 2, "r²SCAN": 1}}, {"transition": "(0/-1)", "above_the_valence_band_eV": {"HSE06": 2.04, "DD-r²SCAN": 2.22, "r²SCAN": 1.69}, "growth_of_its_distance_from_the_valence_band_meV_per_GPa": {"HSE06": 1, "DD-r²SCAN": 1, "r²SCAN": 1}, "growth_of_its_distance_from_the_conduction_band_meV_per_GPa": {"HSE06": 2, "DD-r²SCAN": 2, "r²SCAN": 2}}], "agreement_of_the_methods": "Each of the defect's volumes and slopes has 3 methods. Of the 14 that aren't close to zero, they agree on every sign, and their range is a median 3% of the largest size.", "series_in_HSE06": {"hydrostatic_pressure": {"volume_change_%": [-1.5, 0.0, 1.5], "pressure_GPa": [3.6, 0.0, -3.38], "band_gap_eV": [3.154, 3.146, 3.137], "charge_+1": {"change_in_formation_energy_meV": [423, 0, -414], "the_same_at_the_conduction_band_meV": [431, 0, -422], "mean_distance_from_Sc_to_its_4_nearest_C_Å": [2.098, 2.111, 2.123], "mean_distance_from_C_to_its_1_nearest_C_Å": [1.251, 1.251, 1.252]}, "charge_0": {"change_in_formation_energy_meV": [427, 0, -418], "mean_distance_from_Sc_to_its_4_nearest_C_Å": [2.103, 2.113, 2.124], "mean_distance_from_C_to_its_1_nearest_C_Å": [1.291, 1.292, 1.292]}, "charge_-1": {"change_in_formation_energy_meV": [429, 0, -420], "mean_distance_from_Sc_to_its_5_nearest_C_Å": [2.115, 2.125, 2.134], "mean_distance_from_C_to_its_1_nearest_C_Å": [1.351, 1.352, 1.353]}, "(+1/0)_above_the_valence_band_eV": [1.6, 1.596, 1.592], "(0/-1)_above_the_valence_band_eV": [2.04, 2.038, 2.035]}, "biaxial_strain_on_(0 0 1)": {"strain_%": [-2.0, -1.0, 0.0, 1.0, 2.0], "stress_GPa": [-13.71, -6.58, 0.0, 6.06, 11.62], "volume_change_per_unit_strain": 1.8, "band_gap_eV": [2.986, 3.073, 3.146, 3.145, 3.042], "rise_of_the_valence_top_beyond_its_mean_slope_meV": [14, 3, 0, 62, 158], "charge_+1": {"change_in_formation_energy_meV": [1547, 776, 0, -709, -1374], "the_same_at_the_conduction_band_meV": [1387, 703, 0, -710, -1478], "mean_distance_from_Sc_to_its_4_nearest_C_Å": [2.064, 2.087, 2.111, 2.133, 2.155], "mean_distance_from_C_to_its_1_nearest_C_Å": [1.258, 1.255, 1.251, 1.249, 1.248]}, "charge_0": {"change_in_formation_energy_meV": [1459, 724, 0, -710, -1404], "mean_distance_from_Sc_to_its_4_nearest_C_Å": [2.082, 2.098, 2.113, 2.129, 2.146], "mean_distance_from_C_to_its_1_nearest_C_Å": [1.286, 1.289, 1.292, 1.295, 1.298]}, "charge_-1": {"change_in_formation_energy_meV": [1254, 629, 0, -689, -1403], "mean_distance_from_Sc_to_its_5_nearest_C_Å": [2.096, 2.11, 2.125, 2.139, 2.154], "mean_distance_from_C_to_its_1_nearest_C_Å": [1.344, 1.348, 1.352, 1.356, 1.36]}, "(+1/0)_above_the_valence_band_eV": [1.509, 1.544, 1.596, 1.595, 1.565], "(0/-1)_above_the_valence_band_eV": [1.832, 1.943, 2.038, 2.059, 2.039]}, "uniaxial_stress_along_[1 0 0]_unless_another_is_named": {"strain_%": [-1.0, 0.0, 1.0], "stress_GPa": [-5.12, 0.0, 4.87], "volume_change_per_unit_strain": 0.71, "band_gap_eV": [3.04, 3.146, 3.068], "rise_of_the_valence_top_beyond_its_mean_slope_meV": [55, 0, 50], "charge_+1": {"direction": ["[0 1 0]", null, "[1 0 0]"], "change_in_formation_energy_meV": [281, 0, -306], "the_same_at_the_conduction_band_meV": [175, 0, -384], "mean_distance_from_Sc_to_its_4_nearest_C_Å": [2.107, 2.111, 2.123], "mean_distance_from_C_to_its_1_nearest_C_Å": [1.25, 1.251, 1.249]}, "charge_0": {"direction": ["[0 1 0]", null, "[1 0 0]"], "change_in_formation_energy_meV": [183, 0, -341], "mean_distance_from_Sc_to_its_4_nearest_C_Å": [2.109, 2.113, 2.121], "mean_distance_from_C_to_its_1_nearest_C_Å": [1.289, 1.292, 1.292]}, "charge_-1": {"direction": ["[0 1 0]", null, "[1 0 0]"], "change_in_formation_energy_meV": [96, 0, -355], "mean_distance_from_Sc_to_its_5_nearest_C_Å": [2.119, 2.125, 2.131], "mean_distance_from_C_to_its_1_nearest_C_Å": [1.35, 1.352, 1.353]}, "(+1/0)_above_the_valence_band_eV": [1.499, 1.596, 1.561], "(0/-1)_above_the_valence_band_eV": [1.95, 2.038, 2.024]}}, "run_times": ["HSE06 relaxation and search for lower states of the perfect supercell, in the DFT code (400 atoms): 36 s on one H200.", "HSE06 relaxation and search for lower states, in the DFT code, 3 runs (401 atoms): 38 to 54 s each on one H100.", "HSE06 relaxations and searches for lower states under strain of the perfect supercell, in the DFT code, 4 runs (400 atoms): 63 to 113 s each on one H200.", "HSE06 relaxations and searches for lower states under strain, in the DFT code, 3 runs (401 atoms): 244 to 369 s each on one H100.", "DD-r²SCAN relaxation and search for lower states of the perfect supercell, in the DFT code (400 atoms): 45 s on one H100.", "DD-r²SCAN relaxation and search for lower states, in the DFT code, 3 runs (401 atoms): 51 to 64 s each on one H100.", "r²SCAN relaxation and search for lower states of the perfect supercell, in the DFT code (400 atoms): 122 s on 16 vCPUs (AMD EPYC).", "r²SCAN relaxation and search for lower states, in the DFT code, 3 runs (401 atoms): 282 to 535 s each on 16 vCPUs (AMD EPYC 9755, Intel Xeon 6975P-C)."]}